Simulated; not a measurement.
{"material": "Pna2₁ CdP₂(010) on Fd-3m Gd₂Ti₂O₇(100)", "family": "junctions of semiconductors and insulators", "design": {"substrate": "Gd2Ti2O7", "film": "CdP2", "fit": 1}, "method": "One abrupt interface between two stoichiometric slabs in vacuum, at 0 K, with the film strained to the substrate. Indices are on the axes of each space group's standard setting. Each crystal was relaxed beforehand in r²SCAN+rVV10 in VASP. The learned potential PET-MAD ranked its faces and endings, and with D3 chose the arrangement, and but for magnetic metals and some other magnets set the film's thinning and inner displacements and each slab's far face, which DFT holds as they are. r²SCAN+rVV10 in our DFT code (PAW, 480 eV, dipole correction) relaxed up to 6 Å on each side of the interface, and the same atoms of each slab alone, for up to three pairs of endings. The values are those of the pair with the highest work of separation less the cost of its two cuts, which is the potential's less what the bare slabs gain in DFT. Band edges are those of the unstrained bulk crystals in HSE06, plus any spin–orbit shift from r²SCAN in VASP, lined up by the atoms' potentials in each slab's middle, and followed to the interface along any field there.", "check_against_measurements": {"summary": "The valence offsets were compared with published measurements on 103 pairs, whatever face was measured, and the conduction offsets on 40, many of them derived from measured gaps. They were 0.91 and 0.93 eV off (root mean square). Half of the valence offsets were within 0.38 eV, but 19 missed by over 1 eV, and the worst by 3.9 eV. Sorted afterwards, those with a face that is said to be made neutral by a partly filled plane, or with a warning of a field, did no better than predicting no change, and those with a gap of over 6 eV were about 1.2 eV off. The work and the dipole are unchecked. About a fifth of the library was added after this comparison: most of its magnets, ordered alloys and semimetals, every crystal of over 24 atoms, and those with Pr, Nd or a noble gas.", "properties": {"valence offset": {"bar": "missed, with a mean error in a change of 0.92 eV, against a bar of 0.35 and 1.76 for predicting no change", "least_change_taken_as_resolved": "0.95 eV"}, "conduction offset": {"bar": "missed, with a mean error in a change of 0.70 eV, against a bar of 0.35 and 1.42 for predicting no change", "least_change_taken_as_resolved": "0.95 eV"}}}, "known_limit": "Where our DFT code holds a lanthanide's 4f shell in the core, it uses pslibrary's PAW files with an added f projector. That projector was set by agreement with VASP, so a repeat in VASP isn't wholly independent.", "warnings": ["The 4f electrons of Gd are held in the core, as for a trivalent atom, by pslibrary's PAW files with an added f projector that was set by agreement with VASP.", "Nothing tests how far the two crystals would react in time, or whether this interface could be grown. Other faces, endings or oxygen contents can give very different values."], "caution": "Some of these results are doubtful; see the notes after them.", "substrate": {"formula": "Gd2Ti2O7", "space_group": "Fd-3m", "lattice_lengths_A": [10.132, 10.132, 10.132], "face": "(100)", "cells_in_the_ending": 1, "outer_planes_before_relaxing": "O, GdTi at 1.3 Å, O at 2.1 Å, O₄ at 2.5 Å (the cut goes through a plane of O₅, and leaves it partly filled, with O)", "on_the_relaxed_bare_face": "each element's outermost atom lies at a depth of 0.0 Å for O, 1.2 Å for Gd and 1.3 Å for Ti", "hse06_gap_eV": 4.49, "r2scan_rvv10_gap_without_spin_orbit_coupling_eV": 3.29, "spin_orbit_coupling_included": true, "bare_ionisation_energy_eV": 7.1, "bare_electron_affinity_eV": 2.61}, "film": {"formula": "CdP2", "space_group": "Pna2_1", "lattice_lengths_A": [9.919, 5.402, 5.17], "face": "(010)", "cells_in_the_ending": 1, "outer_planes_before_relaxing": "Cd, P at 0.9 Å, P at 1.8 Å, CdP at 2.6 Å (the cut goes through a plane of P₂, and leaves it partly filled, with P)", "on_the_relaxed_bare_face": "each element's outermost atom lies at a depth of 0.0 Å for Cd and 0.4 Å for P", "note": "The lattice lengths are the unstrained crystal's, and the bare levels the strained film's.", "hse06_gap_eV": 2.12, "r2scan_rvv10_gap_without_spin_orbit_coupling_eV": 1.6, "spin_orbit_coupling_included": true, "bare_ionisation_energy_eV": 4.5, "bare_electron_affinity_eV": 2.39}, "fit": "2 cells of CdP₂(010) on 2 of Gd₂Ti₂O₇(100), with [100] along [001], in 102.7 Å² and 260 atoms; the film is strained by +2.1% and −2.0% in the plane and +0.0% along its normal", "values": {"valence_offset_eV": 2.67, "conduction_offset_eV": 0.3, "work_of_separation_J_per_m2": 0.73, "shortest_distance_across_A": 2.16, "interface_dipole_eV": 0.08, "alignment": "staggered (type II), with the lower conduction edge in Gd₂Ti₂O₇ and the higher valence edge in CdP₂"}, "standard_errors": {}, "definitions": {"valence_offset_eV": "The film's valence edge less the substrate's.", "conduction_offset_eV": "The film's conduction edge less the substrate's.", "work_of_separation_J_per_m2": "The energy to part the interface into two relaxed slabs, with the film still strained.", "shortest_distance_across_A": "The shortest distance between an atom of the substrate and one of the film.", "interface_dipole_eV": "How far joining raises the film's levels against the substrate's, from where a common vacuum level puts them."}, "search": ["the learned potential PET-MAD, with D3's dispersion, relaxed 96 placings of 2 pairs of endings, and has a work of separation of 1.04 J/m² for this one", "Gd₂Ti₂O₇ ends, before relaxing and in one cell of its face, in O, GdTi at 1.3 Å, O at 2.1 Å, O₄ at 2.5 Å (the cut goes through a plane of O₅, and leaves it partly filled, with O)", "CdP₂ ends, before relaxing and in one cell of its face, in Cd, P at 0.9 Å, P at 1.8 Å, CdP at 2.6 Å (the cut goes through a plane of P₂, and leaves it partly filled, with P)", "the potential has no spin, and was given Y in place of Gd"], "other_endings": ["in the same DFT with Gd₂Ti₂O₇ ending in O₂, GdTi at 1.3 Å, O at 2.1 Å, O₃ at 2.5 Å (the cut goes through a plane of O₅, and leaves it partly filled, with O₂), which ranks 0.41 J/m² behind: valence offset +3.73 eV, conduction offset +1.35 eV, dipole −0.68 eV and work of separation 0.47 J/m², with a bare ionisation energy of 8.91 eV for Gd₂Ti₂O₇ and Cd–O nearest across (its joined cell's furthest atom, of Cd, moved 3.80 Å; less sure, for charge in r²SCAN's own bands and a rearranged joined cell)"], "bonding": "shortest distance across 2.16 Å (Cd–O, the film's atom first); contacts within 1.17 times their covalent radii and 0.7 Å of both atoms' shortest: Cd–O 4.9 per nm² at 2.16–2.44 Å, P–Ti 1.0 per nm² at 2.64 Å, P–Gd 2.9 per nm² at 2.86–3.03 Å, Cd–Gd 1.0 per nm² at 3.88 Å", "structure": {"cell_A": [[7.165, 7.165, 0.0], [-7.165, 7.165, 0.0], [0.0, 0.0, 56.0]], "symbols": "O Gd Ti O O O O O O Gd Gd Ti Ti O O O O O O O Gd Gd Ti Ti O O O O O O O Gd Gd Ti Ti O O O O O O O Gd Gd Ti Ti O O O O O O O Gd Gd Ti Ti O O O O O O O Gd Gd Ti Ti O O O O O O O Gd Gd Ti Ti O O O O O O Gd Ti O O Gd Ti O O O O O O Gd Gd Ti Ti O O O O O O O Gd Gd Ti Ti O O O O O O O Gd Gd Ti Ti O O O O O O O Gd Gd Ti Ti O O O O O O O Gd Gd Ti Ti O O O O O O O Gd Gd Ti Ti O O O O O O O Gd Gd Ti Ti O O O O O O Gd Ti O Cd P P P Cd P P Cd P P Cd P P Cd P P Cd P P Cd P P Cd P P Cd P P Cd P P Cd P P Cd P P Cd P P P Cd Cd P P P Cd P P Cd P P Cd P P Cd P P Cd P P Cd P P Cd P P Cd P P Cd P P Cd P P Cd P P Cd P P P Cd", "substrate_atoms": 176, "positions_from_the_learned_potential_A": [[-1.65, 9.46, 7.28], [-1.41, 7.6, 8.54], [-1.79, 10.72, 8.54], [3.74, 4.0, 9.14], [-3.28, 7.29, 9.44], [-0.81, 12.31, 9.02], [1.28, 2.47, 9.56], [-1.57, 9.44, 9.81], [0.01, 0.13, 10.17], [-3.91, 9.22, 10.4], [3.55, 5.62, 10.8], [-0.11, 5.51, 10.79], [0.16, 1.99, 10.84], [0.0, 3.74, 11.7], [3.57, 3.66, 11.95], [1.52, 5.79, 11.77], [-1.33, 8.67, 12.18], [-5.59, 8.74, 12.02], [5.59, 5.75, 11.83], [-3.59, 7.15, 12.57], [1.84, 3.6, 13.29], [-1.8, 10.71, 13.22], [-1.78, 7.29, 13.27], [-5.33, 7.2, 13.29], [0.0, 0.0, 14.05], [-0.0, 3.58, 14.52], [-5.04, 8.63, 14.52], [5.04, 5.7, 14.52], [2.12, 5.7, 14.52], [-2.12, 8.63, 14.52], [-3.58, 10.75, 14.99], [0.0, 5.37, 15.79], [-0.0, 1.79, 15.79], [-3.58, 8.96, 15.79], [3.58, 5.37, 15.79], [-3.58, 7.16, 16.59], [0.0, 0.0, 17.05], [-2.12, 9.29, 17.05], [2.12, 5.04, 17.05], [5.04, 5.04, 17.05], [2.12, 2.12, 17.05], [-0.0, 3.58, 17.52], [-1.79, 7.16, 18.32], [-5.37, 7.16, 18.32], [1.79, 3.58, 18.32], [-1.79, 10.75, 18.32], [-3.58, 10.75, 19.12], [-3.58, 7.16, 19.59], [-1.46, 12.21, 19.59], [1.46, 2.12, 19.59], [-1.46, 9.29, 19.59], [1.46, 5.04, 19.59], [0.0, 0.0, 20.05], [-3.58, 8.96, 20.85], [3.58, 5.37, 20.85], [0.0, 5.37, 20.85], [-0.0, 1.79, 20.85], [-0.0, 3.58, 21.65], [3.58, 3.58, 22.12], [1.46, 5.7, 22.12], [-1.46, 8.63, 22.12], [-5.7, 8.63, 22.12], [-1.46, 12.87, 22.12], [3.58, 7.16, 22.59], [1.77, 3.57, 23.37], [-1.78, 10.78, 23.37], [-1.75, 7.12, 23.31], [-5.35, 7.04, 23.38], [-0.01, 14.25, 24.14], [-0.01, 3.56, 24.6], [-5.14, 8.62, 24.77], [5.03, 5.68, 24.54], [2.05, 5.68, 24.68], [-2.03, 8.64, 24.83], [3.54, 3.54, 24.96], [0.14, 5.24, 26.08], [-0.03, 1.58, 25.75], [-3.61, 8.87, 25.76], [3.76, 5.3, 25.86], [3.62, 7.17, 26.41], [-6.78, 7.15, 27.2], [2.27, 5.11, 27.46], [-2.02, 11.98, 26.89], [-3.71, 9.59, 27.47], [0.46, 3.16, 27.19], [-5.11, 6.77, 28.42], [1.98, 3.36, 28.12], [1.77, 2.61, 29.68], [-1.65, 2.29, 7.28], [5.75, 7.6, 8.54], [-1.79, 3.55, 8.54], [-3.42, 4.0, 9.14], [3.88, 7.29, 9.44], [-0.81, 5.14, 9.02], [1.28, 9.64, 9.56], [-1.57, 2.27, 9.81], [0.01, 7.29, 10.17], [3.26, 9.22, 10.4], [-3.61, 5.62, 10.8], [-0.11, 12.68, 10.79], [0.16, 9.15, 10.84], [0.0, 10.9, 11.7], [-3.6, 3.66, 11.95], [-5.65, 5.79, 11.77], [-1.33, 1.51, 12.18], [1.57, 8.74, 12.02], [-1.57, 5.75, 11.83], [3.57, 7.15, 12.57], [1.84, 10.77, 13.29], [-1.8, 3.55, 13.22], [5.39, 7.29, 13.27], [1.83, 7.2, 13.29], [0.0, 7.16, 14.05], [-0.0, 10.75, 14.52], [2.12, 8.63, 14.52], [-2.12, 5.7, 14.52], [-5.04, 5.7, 14.52], [5.04, 8.63, 14.52], [3.58, 10.75, 14.99], [-0.0, 12.54, 15.79], [-0.0, 8.96, 15.79], [3.58, 8.96, 15.79], [-3.58, 5.37, 15.79], [3.58, 7.16, 16.59], [0.0, 7.16, 17.05], [-2.12, 2.12, 17.05], [2.12, 12.21, 17.05], [-2.12, 5.04, 17.05], [2.12, 9.29, 17.05], [-0.0, 10.75, 17.52], [5.37, 7.16, 18.32], [1.79, 7.16, 18.32], [1.79, 10.75, 18.32], [-1.79, 3.58, 18.32], [3.58, 10.75, 19.12], [3.58, 7.16, 19.59], [-1.46, 5.04, 19.59], [1.46, 9.29, 19.59], [-1.46, 2.12, 19.59], [1.46, 12.21, 19.59], [0.0, 7.16, 20.05], [3.58, 8.96, 20.85], [-3.58, 5.37, 20.85], [-0.0, 12.54, 20.85], [0.0, 8.96, 20.85], [-0.0, 10.75, 21.65], [-3.58, 3.58, 22.12], [1.46, 12.87, 22.12], [-1.46, 1.46, 22.12], [1.46, 8.63, 22.12], [-1.46, 5.7, 22.12], [-3.58, 7.16, 22.59], [1.77, 10.8, 23.36], [-1.78, 3.62, 23.39], [5.4, 7.15, 23.31], [1.78, 7.06, 23.36], [-0.0, 7.19, 24.1], [0.0, 10.74, 24.62], [2.02, 8.69, 24.72], [-2.1, 5.72, 24.59], [-4.99, 5.69, 24.57], [5.12, 8.65, 24.76], [-3.52, 3.58, 25.03], [0.01, 12.49, 25.98], [0.01, 8.81, 25.79], [3.5, 8.94, 25.74], [-3.35, 5.33, 25.94], [-3.63, 7.15, 26.63], [0.34, 7.16, 27.18], [2.17, 12.13, 27.02], [-1.95, 4.99, 27.08], [2.86, 9.41, 27.47], [0.12, 10.49, 27.42], [2.31, 7.23, 28.2], [1.73, 10.76, 28.29], [1.86, 12.06, 29.52], [4.81, 7.22, 48.72], [-1.19, 11.02, 48.26], [-0.99, 12.98, 47.18], [-1.02, 9.4, 46.82], [-6.24, 7.03, 46.03], [4.51, 5.79, 45.75], [1.02, 2.38, 45.65], [-2.45, 10.48, 44.93], [-4.49, 5.95, 44.54], [-4.65, 9.49, 44.05], [5.09, 7.38, 43.79], [-4.45, 7.53, 43.06], [-0.88, 11.05, 42.87], [1.53, 3.81, 42.16], [-1.05, 13.05, 41.95], [-0.97, 9.55, 41.32], [-6.07, 6.96, 41.1], [4.61, 5.78, 40.41], [1.03, 2.2, 40.16], [-2.48, 10.54, 39.46], [-4.55, 5.97, 39.24], [-4.63, 9.47, 38.62], [5.12, 7.39, 38.41], [-4.46, 7.47, 37.69], [-0.88, 11.05, 37.47], [1.53, 3.81, 36.75], [-1.05, 13.05, 36.55], [-0.97, 9.55, 35.92], [-6.07, 6.96, 35.7], [4.61, 5.81, 35.02], [1.03, 2.2, 34.8], [-2.45, 10.59, 34.0], [-4.57, 6.0, 33.81], [-4.6, 9.4, 33.26], [5.27, 7.4, 33.01], [-4.64, 7.47, 32.22], [-0.8, 11.22, 32.12], [1.39, 3.72, 31.53], [-0.92, 13.17, 31.09], [-1.03, 9.55, 30.73], [4.51, 5.88, 29.81], [-1.89, 10.8, 28.71], [1.23, 10.81, 48.72], [2.39, 7.44, 48.26], [2.59, 9.4, 47.18], [2.56, 5.82, 46.82], [-2.66, 3.45, 46.03], [0.93, 9.38, 45.75], [-2.56, 5.97, 45.65], [1.13, 6.9, 44.93], [-0.91, 2.37, 44.54], [-1.07, 5.91, 44.05], [1.51, 10.97, 43.79], [-0.87, 3.94, 43.06], [2.7, 7.46, 42.87], [-2.05, 7.39, 42.16], [2.53, 9.46, 41.95], [2.61, 5.97, 41.32], [-2.49, 3.37, 41.1], [1.03, 9.36, 40.41], [-2.55, 5.78, 40.16], [1.1, 6.96, 39.46], [-0.97, 2.39, 39.24], [-1.05, 5.88, 38.62], [1.54, 10.98, 38.41], [-0.88, 3.89, 37.69], [2.7, 7.46, 37.47], [-2.05, 7.39, 36.75], [2.53, 9.46, 36.55], [2.61, 5.97, 35.92], [-2.49, 3.37, 35.7], [1.02, 9.4, 35.0], [-2.59, 5.8, 34.76], [1.03, 6.97, 34.07], [-0.95, 2.44, 33.85], [-1.09, 5.86, 33.18], [1.65, 10.98, 32.91], [-1.07, 3.87, 32.23], [2.81, 7.42, 32.32], [-2.23, 7.3, 31.31], [2.64, 9.32, 31.25], [2.59, 5.87, 30.82], [0.95, 8.97, 30.01], [-1.71, 6.31, 28.82]], "relaxed_positions_A": [[-1.65, 9.46, 7.28], [-1.41, 7.6, 8.54], [-1.79, 10.72, 8.54], [3.74, 4.0, 9.14], [-3.28, 7.29, 9.44], [-0.81, 12.31, 9.02], [1.28, 2.47, 9.56], [-1.57, 9.44, 9.81], [0.01, 0.13, 10.17], [-3.91, 9.22, 10.4], [3.55, 5.62, 10.8], [-0.11, 5.51, 10.79], [0.16, 1.99, 10.84], [0.0, 3.74, 11.7], [3.57, 3.66, 11.95], [1.52, 5.79, 11.77], [-1.33, 8.67, 12.18], [-5.59, 8.74, 12.02], [5.59, 5.75, 11.83], [-3.59, 7.15, 12.57], [1.84, 3.6, 13.29], [-1.8, 10.71, 13.22], [-1.78, 7.29, 13.27], [-5.33, 7.2, 13.29], [0.0, 0.0, 14.05], [0.0, 3.58, 14.52], [-5.04, 8.63, 14.52], [5.04, 5.7, 14.52], [2.12, 5.7, 14.52], [-2.12, 8.63, 14.52], [-3.58, 10.75, 14.99], [0.0, 5.37, 15.79], [0.0, 1.79, 15.79], [-3.58, 8.96, 15.79], [3.58, 5.37, 15.79], [-3.58, 7.16, 16.59], [0.0, 0.0, 17.05], [-2.12, 9.29, 17.05], [2.12, 5.04, 17.05], [5.04, 5.04, 17.05], [2.12, 2.12, 17.05], [0.0, 3.58, 17.52], [-1.79, 7.16, 18.32], [-5.37, 7.16, 18.32], [1.79, 3.58, 18.32], [-1.79, 10.75, 18.32], [-3.58, 10.75, 19.12], [-3.58, 7.16, 19.59], [-1.46, 12.21, 19.59], [1.46, 2.12, 19.59], [-1.46, 9.29, 19.59], [1.46, 5.04, 19.59], [0.0, 0.0, 20.05], [-3.58, 8.96, 20.85], [3.58, 5.37, 20.85], [0.0, 5.37, 20.85], [0.0, 1.79, 20.85], [0.0, 3.58, 21.65], [3.58, 3.58, 22.12], [1.46, 5.7, 22.12], [-1.46, 8.63, 22.12], [-5.7, 8.63, 22.12], [-1.46, 12.87, 22.12], [3.58, 7.16, 22.59], [1.76, 3.56, 23.39], [-1.79, 10.79, 23.41], [-1.77, 7.11, 23.34], [-5.36, 7.04, 23.41], [-0.01, 14.27, 24.12], [-0.01, 3.54, 24.66], [-5.14, 8.62, 24.77], [5.03, 5.7, 24.57], [2.06, 5.7, 24.68], [-2.04, 8.65, 24.83], [3.53, 3.55, 24.99], [0.16, 5.21, 26.15], [-0.05, 1.57, 25.81], [-3.61, 8.88, 25.78], [3.75, 5.33, 25.91], [3.63, 7.19, 26.45], [-6.71, 7.18, 27.28], [2.28, 5.12, 27.46], [-2.04, 12.01, 26.94], [-3.73, 9.59, 27.49], [0.47, 3.17, 27.27], [-5.01, 6.8, 28.54], [2.0, 3.37, 28.19], [1.84, 2.62, 29.74], [-1.65, 2.29, 7.28], [5.75, 7.6, 8.54], [-1.79, 3.55, 8.54], [-3.42, 4.0, 9.14], [3.88, 7.29, 9.44], [-0.81, 5.14, 9.02], [1.28, 9.64, 9.56], [-1.57, 2.27, 9.81], [0.01, 7.29, 10.17], [3.26, 9.22, 10.4], [-3.61, 5.62, 10.8], [-0.11, 12.68, 10.79], [0.16, 9.15, 10.84], [0.0, 10.9, 11.7], [-3.6, 3.66, 11.95], [-5.65, 5.79, 11.77], [-1.33, 1.51, 12.18], [1.57, 8.74, 12.02], [-1.57, 5.75, 11.83], [3.57, 7.15, 12.57], [1.84, 10.77, 13.29], [-1.8, 3.55, 13.22], [5.39, 7.29, 13.27], [1.83, 7.2, 13.29], [0.0, 7.16, 14.05], [0.0, 10.75, 14.52], [2.12, 8.63, 14.52], [-2.12, 5.7, 14.52], [-5.04, 5.7, 14.52], [5.04, 8.63, 14.52], [3.58, 10.75, 14.99], [0.0, 12.54, 15.79], [0.0, 8.96, 15.79], [3.58, 8.96, 15.79], [-3.58, 5.37, 15.79], [3.58, 7.16, 16.59], [0.0, 7.16, 17.05], [-2.12, 2.12, 17.05], [2.12, 12.21, 17.05], [-2.12, 5.04, 17.05], [2.12, 9.29, 17.05], [0.0, 10.75, 17.52], [5.37, 7.16, 18.32], [1.79, 7.16, 18.32], [1.79, 10.75, 18.32], [-1.79, 3.58, 18.32], [3.58, 10.75, 19.12], [3.58, 7.16, 19.59], [-1.46, 5.04, 19.59], [1.46, 9.29, 19.59], [-1.46, 2.12, 19.59], [1.46, 12.21, 19.59], [0.0, 7.16, 20.05], [3.58, 8.96, 20.85], [-3.58, 5.37, 20.85], [0.0, 12.54, 20.85], [0.0, 8.96, 20.85], [0.0, 10.75, 21.65], [-3.58, 3.58, 22.12], [1.46, 12.87, 22.12], [-1.46, 1.46, 22.12], [1.46, 8.63, 22.12], [-1.46, 5.7, 22.12], [-3.58, 7.16, 22.59], [1.77, 10.8, 23.39], [-1.79, 3.62, 23.43], [5.38, 7.15, 23.34], [1.77, 7.06, 23.38], [-0.0, 7.2, 24.1], [0.01, 10.74, 24.68], [2.02, 8.67, 24.73], [-2.11, 5.72, 24.6], [-5.01, 5.7, 24.61], [5.09, 8.65, 24.75], [-3.54, 3.57, 25.06], [0.03, 12.49, 26.08], [0.01, 8.81, 25.86], [3.48, 8.95, 25.78], [-3.35, 5.33, 26.01], [-3.6, 7.16, 26.64], [0.29, 7.15, 27.3], [2.23, 12.12, 27.12], [-1.95, 4.98, 27.1], [2.74, 9.39, 27.47], [0.09, 10.55, 27.47], [2.33, 7.24, 28.32], [1.66, 10.76, 28.39], [1.68, 12.09, 29.58], [4.82, 7.24, 48.78], [-1.18, 11.04, 48.32], [-0.98, 12.99, 47.24], [-1.01, 9.42, 46.88], [-6.23, 7.04, 46.09], [4.53, 5.81, 45.81], [1.04, 2.4, 45.71], [-2.44, 10.49, 44.99], [-4.48, 5.96, 44.61], [-4.63, 9.5, 44.12], [5.11, 7.4, 43.85], [-4.44, 7.54, 43.12], [-0.86, 11.06, 42.94], [1.55, 3.82, 42.22], [-1.04, 13.06, 42.01], [-0.96, 9.56, 41.38], [-6.05, 6.97, 41.16], [4.63, 5.79, 40.47], [1.05, 2.21, 40.22], [-2.47, 10.55, 39.52], [-4.54, 5.98, 39.31], [-4.62, 9.48, 38.68], [5.14, 7.41, 38.47], [-4.45, 7.48, 37.76], [-0.86, 11.06, 37.53], [1.55, 3.82, 36.82], [-1.04, 13.06, 36.61], [-0.96, 9.56, 35.98], [-6.05, 6.97, 35.76], [4.61, 5.77, 35.07], [1.05, 2.21, 34.84], [-2.47, 10.52, 34.13], [-4.57, 5.99, 33.87], [-4.6, 9.39, 33.29], [5.19, 7.46, 33.19], [-4.7, 7.43, 32.25], [-0.79, 11.18, 32.21], [1.41, 3.74, 31.61], [-0.92, 13.16, 31.32], [-1.17, 9.58, 30.79], [4.64, 6.05, 29.89], [-1.94, 10.9, 28.79], [1.24, 10.82, 48.78], [2.4, 7.46, 48.32], [2.61, 9.41, 47.24], [2.57, 5.84, 46.88], [-2.65, 3.46, 46.09], [0.95, 9.39, 45.81], [-2.55, 5.98, 45.71], [1.14, 6.91, 44.99], [-0.9, 2.38, 44.61], [-1.05, 5.92, 44.12], [1.52, 10.98, 43.85], [-0.85, 3.96, 43.12], [2.72, 7.48, 42.94], [-2.04, 7.41, 42.22], [2.54, 9.48, 42.01], [2.63, 5.98, 41.38], [-2.47, 3.39, 41.16], [1.04, 9.37, 40.47], [-2.53, 5.79, 40.22], [1.12, 6.97, 39.52], [-0.95, 2.4, 39.31], [-1.04, 5.9, 38.68], [1.55, 10.99, 38.47], [-0.87, 3.9, 37.76], [2.72, 7.48, 37.53], [-2.04, 7.41, 36.82], [2.54, 9.48, 36.61], [2.63, 5.98, 35.98], [-2.47, 3.39, 35.76], [1.03, 9.4, 35.06], [-2.56, 5.82, 34.79], [1.01, 6.96, 34.18], [-0.94, 2.47, 33.9], [-1.09, 5.89, 33.19], [1.67, 10.98, 33.02], [-1.06, 3.88, 32.25], [2.75, 7.48, 32.34], [-2.31, 7.21, 31.3], [2.51, 9.35, 31.25], [2.68, 5.86, 30.92], [0.79, 8.91, 30.05], [-1.56, 6.57, 28.74]], "largest_force_eV_per_A": 0.095}, "notes_on_the_results": {"warnings": ["Gd₂Ti₂O₇'s bare levels, and so the dipole, are those of its partly filled plane, and may be far from a real surface's. So may the line-up, where the crystals hardly bond.", "CdP₂'s bare levels, and so the dipole, are those of its partly filled plane, and may be far from a real surface's. So may the line-up, where the crystals hardly bond.", "The joined cell has rearranged, moving an atom of O in Gd₂Ti₂O₇ by 2.4 Å and an atom of Cd in CdP₂ by 2.7 Å, and another search could end elsewhere.", "The crystals have begun to react or mix, and the values include that. These atoms have lost at least half of their shortest bonds to their own crystal, and are bonded to the other: 1 Cd of CdP₂ (from P to O).", "Relaxation hadn't settled in the joined cell (0.10 eV/Å)."]}, "run_times": ["structure search with the learned potential PET-MAD and D3 (260 atoms): 1,363 s on 16 vCPUs (AMD EPYC).", "r²SCAN+rVV10 potentials and edges of a bulk crystal in our DFT code (22 atoms): 9 s on 16 vCPUs (AMD EPYC).", "HSE06 band edges of a bulk crystal in our DFT code (22 atoms): 91 s on 60 vCPUs (AMD EPYC).", "r²SCAN+rVV10 potentials and edges of a bulk crystal in our DFT code (12 atoms): 7 s on 16 vCPUs (AMD EPYC).", "HSE06 band edges of a bulk crystal in our DFT code (12 atoms): 13 s on 16 vCPUs (AMD EPYC).", "r²SCAN+rVV10 relaxation of a slab in our DFT code, 6 runs (176 to 260 atoms): 1,689 to 12,204 s each on 16 vCPUs (Intel Xeon).", "r²SCAN+rVV10 single point of a slab in our DFT code, 4 runs (176 to 260 atoms): 447 to 3,713 s each on 16 vCPUs (Intel Xeon).", "r²SCAN+rVV10 relaxation of a slab in our DFT code (84 atoms): 79 s on 16 vCPUs (Intel Xeon).", "r²SCAN+rVV10 single point of a slab in our DFT code (84 atoms): 42 s on 16 vCPUs (Intel Xeon)."]}